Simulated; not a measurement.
{"material": "P6₃/mmc Lu(10-10) on P2₁3 ZrOS(100)", "family": "metals on semiconductors and insulators", "design": {"substrate": "ZrOS", "film": "Lu", "fit": 1}, "method": "One abrupt interface between two stoichiometric slabs in vacuum, at 0 K, with the film strained to the substrate. Indices are on the axes of each space group's standard setting. Each crystal was relaxed beforehand in r²SCAN+rVV10 in VASP. The learned potential PET-MAD ranked its faces and endings, and with D3 chose the arrangement, and but for magnetic metals and some other magnets set the film's thinning and inner displacements and each slab's far face, which DFT holds as they are. r²SCAN+rVV10 in our DFT code (PAW, 480 eV, dipole correction) relaxed up to 6 Å on each side of the interface, and the same atoms of each slab alone, for up to three pairs of endings. The values are those of the pair with the highest work of separation less the cost of its two cuts, which is the potential's less what the bare slabs gain in DFT. Band edges are those of the unstrained bulk crystals in HSE06, plus any spin–orbit shift from r²SCAN in VASP, lined up by the atoms' potentials in each slab's middle, and followed to the interface along any field there.", "check_against_measurements": {"summary": "The barriers were compared with published measurements on 249 pairs, whatever face was measured and with a pair's two barriers related by its measured gap, and were 0.45 eV off for electrons and 0.53 for holes (root mean square), with the largest misses on wide gaps. Their differences between two substrates under one metal beat predicting none, though for electrons only narrowly without the gaps of over 5 eV, but those between two metals on one substrate didn't: they were 0.44 eV off against 0.38, though 70% of those measured at 0.2 eV or more had the right sign. The works were compared with those of 62 pairs, mostly from liquid drops on ceramics or glass and then raised by 28% (the median by which the solid metals' calculated surface energies exceed their liquids' measured surface tensions), and were 0.76 J/m² too high on average, most of all on nitrides, SiC and diamond, and their differences were worse than predicting none (1.04 against 0.54 J/m²). The dipole is unchecked. Where two metals' barriers were calculated to differ by 0.65 eV or more, the measured difference was typically a third of that, so a ranking of metals is the calculation's, and may not hold in real contacts. The 25 electron barriers that were calculated at 0.6 eV or less, with 1.5 eV or more for holes, were 0.5 eV too low on average. About a fifth of the library was added after this comparison: most of its magnets, ordered alloys and semimetals, every crystal of over 24 atoms, and those with Pr, Nd or a noble gas. Eleven electron barriers with those metals, seven of them Cr's, were then 0.77 eV off, or 0.43 without Cr on BN, which was 2.2 eV too low. Three more were stopped unfinished.", "properties": {"electron barrier": {"bar": "missed, with an error in a change of substrate of 0.63 eV, against a bar of 0.40 and 1.31 for predicting no change", "least_change_taken_as_resolved": "0.65 eV"}, "hole barrier": {"bar": "missed, with an error in a change of substrate of 0.80 eV, against a bar of 0.40 and 1.71 for predicting no change", "least_change_taken_as_resolved": "0.8 eV"}}, "failed": {"a barrier's change between two metals on one substrate": "an error of 0.44 eV, against a bar of 0.40 and 0.38 for predicting no change", "work of separation": "an error in a change of 1.04 J/m², against a bar of 0.45 and 0.54 for predicting no change"}}, "known_limit": "Against measurements of liquid metals on crystals with a gap, this method's works of separation did worse than predicting no change. They are those of ideal, clean faces, and can be many times the measured ones, above all on diamond, SiC and nitrides. Where our DFT code holds a lanthanide's 4f shell in the core, it uses pslibrary's PAW files with an added f projector. That projector was set by agreement with VASP, so a repeat in VASP isn't wholly independent.", "warnings": ["The 4f electrons of Lu are held in the core, as for a trivalent atom, by pslibrary's PAW files with an added f projector that was set by agreement with VASP.", "Nothing tests how far the two crystals would react in time, or whether this interface could be grown. Other faces, endings or oxygen contents can give very different values."], "caution": "Some of these results are doubtful; see the notes after them.", "substrate": {"formula": "ZrOS", "space_group": "P2_13", "lattice_lengths_A": [5.708, 5.708, 5.708], "face": "(100)", "cells_in_the_ending": 1, "outer_planes_before_relaxing": "Zr, OS at 0.5 Å, OS at 1.5 Å, Zr at 2.0 Å", "on_the_relaxed_bare_face": "each element's outermost atom lies at a depth of 0.0 Å for O, 0.1 Å for S and 0.2 Å for Zr", "hse06_gap_eV": 3.48, "r2scan_rvv10_gap_without_spin_orbit_coupling_eV": 2.82, "spin_orbit_coupling_included": true, "bare_ionisation_energy_eV": 5.62, "bare_electron_affinity_eV": 2.14}, "film": {"formula": "Lu", "space_group": "P6_3/mmc", "lattice_lengths_A": [3.5, 3.5, 5.46], "face": "(10-10)", "cells_in_the_ending": 1, "outer_planes_before_relaxing": "Lu, Lu at 1.0 Å", "note": "The lattice lengths are the unstrained crystal's, and the bare levels the strained film's.", "bare_work_function_eV": 3.64}, "fit": "5 cells of Lu(10-10) on 3 of ZrOS(100), with [0001] along [010], in 97.7 Å² and 166 atoms; the film is strained by +4.5% and −2.1% in the plane and −0.4% along its normal", "values": {"electron_barrier_eV": 0.46, "hole_barrier_eV": 3.02, "work_of_separation_J_per_m2": 3.12, "shortest_distance_across_A": 2.09, "interface_dipole_eV": 1.05}, "standard_errors": {"work_of_separation_J_per_m2": 0.09, "electron_barrier_eV": 0.04, "hole_barrier_eV": 0.04, "interface_dipole_eV": 0.69, "shortest_distance_across_A": 0.02}, "definitions": {"electron_barrier_eV": "The substrate's conduction edge less the Fermi level.", "hole_barrier_eV": "The Fermi level less the substrate's valence edge.", "work_of_separation_J_per_m2": "The energy to part the interface into two relaxed slabs, with the film still strained.", "shortest_distance_across_A": "The shortest distance between an atom of the substrate and one of the film.", "interface_dipole_eV": "How far joining raises the film's levels against the substrate's, from where a common vacuum level puts them.", "standard_errors": "Rough allowances for tied endings, a field in a slab, charge in r²SCAN's bands or a semimetal's gap on the k-mesh. They aren't statistical, and leave out the method's own error."}, "search": ["the learned potential PET-MAD, with D3's dispersion, relaxed 30 placings of 3 pairs of endings, and has a work of separation of 3.20 J/m² for this one", "ZrOS ends, before relaxing and in one cell of its face, in Zr, OS at 0.5 Å, OS at 1.5 Å, Zr at 2.0 Å", "Lu ends, before relaxing and in one cell of its face, in Lu, Lu at 1.0 Å"], "other_endings": ["in the same DFT with ZrOS ending in OS, Zr at 0.5 Å, Zr at 1.4 Å, OS at 1.9 Å, which ranks 0.06 J/m² behind: electron barrier 0.55 eV, hole barrier 2.93 eV, dipole −0.33 eV and work of separation 2.95 J/m², with a bare ionisation energy of 6.90 eV for ZrOS and Lu–O nearest across (its joined cell's furthest atom, of S, moved 1.09 Å; less sure, for the start of a reaction or of mixing and an unsettled relaxation)", "another pair of endings ties with the first, in this ranking or in the potential's alone, so its values could have come first"], "bonding": "shortest distance across 2.09 Å (Lu–O, the film's atom first); contacts within 1.17 times their covalent radii and 0.7 Å of both atoms' shortest: Lu–O 7.2 per nm² at 2.09–2.40 Å, Lu–S 9.2 per nm² at 2.60–2.84 Å, Lu–Zr 3.1 per nm² at 2.97–3.32 Å", "structure": {"cell_A": [[5.708, 0.0, 0.0], [0.0, 17.124, 0.0], [0.0, 0.0, 43.2]], "symbols": "Zr O S S O Zr Zr O S S O Zr Zr O S S O Zr Zr O S S O Zr Zr O S S O Zr Zr O S S O Zr Zr O S S O Zr Zr O S S O Zr Zr O S S O Zr Zr O S S O Zr Zr O S S O Zr Zr O S S O Zr Zr O S S O Zr Zr O S S O Zr Zr O S S O Zr Zr O S S O Zr Zr O S S O Zr Zr O S S O Zr Zr O S S O Zr Zr O S S O Zr Zr O S S O Zr Lu Lu Lu Lu Lu Lu Lu Lu Lu Lu Lu Lu Lu Lu Lu Lu Lu Lu Lu Lu Lu Lu Lu Lu Lu Lu Lu Lu Lu Lu Lu Lu Lu Lu Lu Lu Lu Lu Lu Lu", "substrate_atoms": 126, "positions_from_the_learned_potential_A": [[4.85, 1.41, 6.91], [0.84, 0.58, 6.74], [3.43, 5.13, 6.84], [0.43, 3.29, 7.85], [3.29, 2.33, 7.89], [1.88, 0.96, 8.38], [3.89, 3.85, 9.16], [2.34, 5.13, 9.68], [5.21, 0.5, 9.61], [2.39, 2.36, 10.7], [5.17, 3.42, 10.75], [1.05, 4.66, 11.22], [4.69, 1.83, 12.01], [0.54, 0.54, 12.49], [3.33, 5.24, 12.56], [0.47, 3.33, 13.5], [3.39, 2.31, 13.57], [1.83, 1.02, 14.05], [3.88, 3.88, 14.86], [2.31, 5.17, 15.34], [5.24, 0.47, 15.41], [2.38, 2.38, 16.36], [5.17, 3.39, 16.42], [1.02, 4.69, 16.91], [4.69, 1.83, 17.72], [0.54, 0.54, 18.2], [3.33, 5.24, 18.27], [0.47, 3.33, 19.21], [3.39, 2.31, 19.28], [1.83, 1.02, 19.76], [3.88, 3.87, 20.53], [2.3, 5.15, 21.05], [5.24, 0.5, 21.05], [2.35, 2.33, 22.11], [5.16, 3.4, 22.16], [1.03, 4.65, 22.6], [4.66, 1.78, 23.35], [0.4, 0.38, 23.85], [3.22, 5.15, 23.9], [0.58, 3.21, 25.08], [3.56, 2.12, 25.07], [1.9, 0.95, 25.13], [4.85, 7.12, 6.91], [0.84, 6.28, 6.74], [3.43, 10.84, 6.84], [0.43, 9.0, 7.85], [3.29, 8.04, 7.89], [1.88, 6.67, 8.38], [3.89, 9.56, 9.16], [2.34, 10.84, 9.68], [5.21, 6.21, 9.61], [2.39, 8.07, 10.7], [5.17, 9.12, 10.75], [1.05, 10.37, 11.22], [4.69, 7.54, 12.01], [0.54, 6.25, 12.49], [3.33, 10.94, 12.56], [0.47, 9.03, 13.5], [3.39, 8.02, 13.57], [1.83, 6.73, 14.05], [3.88, 9.58, 14.86], [2.31, 10.88, 15.34], [5.24, 6.18, 15.41], [2.38, 8.09, 16.36], [5.17, 9.1, 16.42], [1.02, 10.39, 16.91], [4.69, 7.54, 17.72], [0.54, 6.25, 18.2], [3.33, 10.94, 18.27], [0.47, 9.03, 19.21], [3.39, 8.02, 19.28], [1.83, 6.73, 19.76], [3.89, 9.59, 20.52], [2.34, 10.87, 21.09], [5.25, 6.19, 21.13], [2.36, 8.09, 22.26], [5.18, 9.18, 22.17], [1.04, 10.46, 22.66], [4.74, 7.52, 23.29], [0.37, 6.1, 24.08], [3.26, 11.03, 24.08], [0.63, 9.29, 25.04], [4.01, 7.44, 25.24], [1.96, 7.08, 25.1], [4.85, 12.83, 6.91], [0.84, 11.99, 6.74], [3.43, 16.55, 6.84], [0.43, 14.71, 7.85], [3.29, 13.75, 7.89], [1.88, 12.38, 8.38], [3.89, 15.27, 9.16], [2.34, 16.54, 9.68], [5.21, 11.92, 9.61], [2.39, 13.78, 10.7], [5.17, 14.83, 10.75], [1.05, 16.08, 11.22], [4.69, 13.25, 12.01], [0.54, 11.96, 12.49], [3.33, 16.65, 12.56], [0.47, 14.74, 13.5], [3.39, 13.73, 13.57], [1.83, 12.44, 14.05], [3.88, 15.29, 14.86], [2.31, 16.58, 15.34], [5.24, 11.89, 15.41], [2.38, 13.8, 16.36], [5.17, 14.81, 16.42], [1.02, 16.1, 16.91], [4.69, 13.25, 17.72], [0.54, 11.96, 18.2], [3.33, 16.65, 18.27], [0.47, 14.74, 19.21], [3.39, 13.73, 19.28], [1.83, 12.44, 19.76], [3.92, 15.34, 20.46], [2.34, 16.57, 21.0], [5.25, 11.86, 21.05], [2.3, 13.78, 22.15], [5.18, 14.86, 22.09], [1.06, 16.14, 22.48], [4.65, 13.22, 23.11], [0.4, 12.06, 24.02], [3.39, 16.54, 23.84], [1.34, 15.38, 26.03], [4.09, 13.69, 25.07], [1.98, 13.15, 24.86], [1.7, 5.3, 36.46], [4.55, 3.58, 35.49], [1.7, 7.01, 33.62], [4.55, 5.3, 32.62], [1.72, 5.25, 30.77], [4.6, 3.72, 29.52], [1.66, 6.8, 28.12], [4.83, 5.36, 25.98], [1.7, 8.72, 36.46], [4.55, 7.01, 35.49], [1.7, 10.43, 33.62], [4.55, 8.72, 32.62], [1.73, 8.77, 30.59], [4.57, 6.99, 29.79], [1.88, 10.28, 27.41], [4.63, 8.5, 26.96], [1.7, 12.15, 36.46], [4.55, 10.43, 35.49], [1.7, 13.86, 33.62], [4.55, 12.15, 32.62], [1.71, 12.07, 30.76], [4.66, 10.56, 29.48], [1.46, 13.54, 27.98], [4.85, 11.83, 26.09], [1.7, 15.57, 36.46], [4.55, 13.86, 35.49], [1.7, 0.16, 33.62], [4.55, 15.57, 32.62], [1.63, 15.5, 30.77], [4.4, 13.88, 29.61], [1.6, 17.11, 28.04], [4.26, 15.43, 26.34], [1.7, 1.87, 36.46], [4.55, 0.16, 35.49], [1.7, 3.59, 33.62], [4.55, 1.87, 32.62], [1.69, 1.92, 30.62], [4.48, 0.08, 29.71], [1.78, 3.59, 27.54], [4.61, 1.83, 26.91]], "relaxed_positions_A": [[4.85, 1.41, 6.91], [0.84, 0.58, 6.74], [3.43, 5.13, 6.84], [0.43, 3.29, 7.85], [3.29, 2.33, 7.89], [1.88, 0.96, 8.38], [3.89, 3.85, 9.16], [2.34, 5.13, 9.68], [5.21, 0.5, 9.61], [2.39, 2.36, 10.7], [5.17, 3.42, 10.75], [1.05, 4.66, 11.22], [4.69, 1.83, 12.01], [0.54, 0.54, 12.49], [3.33, 5.24, 12.56], [0.47, 3.33, 13.5], [3.39, 2.31, 13.57], [1.83, 1.02, 14.05], [3.88, 3.88, 14.86], [2.31, 5.17, 15.34], [5.24, 0.47, 15.41], [2.38, 2.38, 16.36], [5.17, 3.39, 16.42], [1.02, 4.69, 16.91], [4.69, 1.83, 17.72], [0.54, 0.54, 18.2], [3.33, 5.24, 18.27], [0.47, 3.33, 19.21], [3.39, 2.31, 19.28], [1.83, 1.02, 19.76], [3.89, 3.86, 20.6], [2.3, 5.14, 21.03], [5.22, 0.5, 21.04], [2.37, 2.33, 22.1], [5.19, 3.38, 22.18], [1.05, 4.65, 22.66], [4.7, 1.73, 23.35], [0.43, 0.34, 23.85], [3.25, 5.11, 23.93], [0.62, 3.19, 25.05], [3.62, 2.01, 25.05], [1.93, 0.88, 25.14], [4.85, 7.12, 6.91], [0.84, 6.28, 6.74], [3.43, 10.84, 6.84], [0.43, 9.0, 7.85], [3.29, 8.04, 7.89], [1.88, 6.67, 8.38], [3.89, 9.56, 9.16], [2.34, 10.84, 9.68], [5.21, 6.21, 9.61], [2.39, 8.07, 10.7], [5.17, 9.12, 10.75], [1.05, 10.37, 11.22], [4.69, 7.54, 12.01], [0.54, 6.25, 12.49], [3.33, 10.94, 12.56], [0.47, 9.03, 13.5], [3.39, 8.02, 13.57], [1.83, 6.73, 14.05], [3.88, 9.58, 14.86], [2.31, 10.88, 15.34], [5.24, 6.18, 15.41], [2.38, 8.09, 16.36], [5.17, 9.1, 16.42], [1.02, 10.39, 16.91], [4.69, 7.54, 17.72], [0.54, 6.25, 18.2], [3.33, 10.94, 18.27], [0.47, 9.03, 19.21], [3.39, 8.02, 19.28], [1.83, 6.73, 19.76], [3.9, 9.59, 20.61], [2.34, 10.87, 21.09], [5.26, 6.18, 21.15], [2.39, 8.09, 22.22], [5.2, 9.19, 22.2], [1.05, 10.53, 22.73], [4.75, 7.52, 23.35], [0.36, 6.08, 24.11], [3.19, 11.08, 24.18], [0.66, 9.2, 25.01], [4.01, 7.46, 25.26], [1.96, 6.99, 25.22], [4.85, 12.83, 6.91], [0.84, 11.99, 6.74], [3.43, 16.55, 6.84], [0.43, 14.71, 7.85], [3.29, 13.75, 7.89], [1.88, 12.38, 8.38], [3.89, 15.27, 9.16], [2.34, 16.54, 9.68], [5.21, 11.92, 9.61], [2.39, 13.78, 10.7], [5.17, 14.83, 10.75], [1.05, 16.08, 11.22], [4.69, 13.25, 12.01], [0.54, 11.96, 12.49], [3.33, 16.65, 12.56], [0.47, 14.74, 13.5], [3.39, 13.73, 13.57], [1.83, 12.44, 14.05], [3.88, 15.29, 14.86], [2.31, 16.58, 15.34], [5.24, 11.89, 15.41], [2.38, 13.8, 16.36], [5.17, 14.81, 16.42], [1.02, 16.1, 16.91], [4.69, 13.25, 17.72], [0.54, 11.96, 18.2], [3.33, 16.65, 18.27], [0.47, 14.74, 19.21], [3.39, 13.73, 19.28], [1.83, 12.44, 19.76], [3.84, 15.34, 20.5], [2.3, 16.59, 21.0], [5.27, 11.87, 21.09], [2.34, 13.75, 22.09], [5.18, 14.83, 21.93], [1.01, 16.01, 22.52], [4.68, 13.34, 23.21], [0.35, 12.05, 24.1], [3.41, 16.41, 23.84], [1.47, 15.47, 26.22], [4.01, 13.7, 25.16], [1.87, 13.39, 24.77], [1.68, 5.39, 36.68], [4.53, 3.68, 35.72], [1.68, 7.1, 33.84], [4.53, 5.39, 32.84], [1.69, 5.38, 30.95], [4.56, 3.78, 29.6], [1.7, 6.85, 28.18], [4.85, 5.36, 26.04], [1.68, 8.82, 36.68], [4.53, 7.1, 35.72], [1.68, 10.53, 33.84], [4.53, 8.81, 32.84], [1.71, 8.88, 30.72], [4.57, 7.1, 29.94], [1.83, 10.25, 27.37], [4.64, 8.51, 26.96], [1.68, 12.24, 36.68], [4.53, 10.53, 35.72], [1.68, 13.95, 33.84], [4.53, 12.24, 32.84], [1.66, 12.2, 30.93], [4.6, 10.66, 29.5], [1.48, 13.57, 28.06], [4.8, 11.94, 26.13], [1.68, 15.67, 36.68], [4.53, 13.95, 35.72], [1.68, 0.25, 33.84], [4.53, 15.66, 32.84], [1.62, 15.61, 30.92], [4.41, 13.98, 29.8], [1.66, 17.23, 28.12], [4.36, 15.43, 26.37], [1.68, 1.97, 36.68], [4.53, 0.25, 35.72], [1.68, 3.68, 33.84], [4.53, 1.97, 32.84], [1.67, 2.02, 30.78], [4.49, 0.21, 29.86], [1.78, 3.6, 27.55], [4.65, 1.85, 26.89]], "largest_force_eV_per_A": 0.212}, "notes_on_the_results": {"warnings": ["The joined cell has rearranged, moving an atom of S in ZrOS by 1.8 Å, and another search could end elsewhere.", "Relaxation hadn't settled in the joined cell (0.21 eV/Å)."]}, "run_times": ["structure search with the learned potential PET-MAD and D3 (166 atoms): 501 s on 16 vCPUs (AMD EPYC).", "r²SCAN+rVV10 potentials and edges of a bulk crystal in our DFT code (12 atoms): 5 s on 16 vCPUs (AMD EPYC).", "HSE06 band edges of a bulk crystal in our DFT code (12 atoms): 12 s on 16 vCPUs (AMD EPYC).", "r²SCAN+rVV10 relaxation of a slab in our DFT code, 7 runs (40 to 166 atoms): 285 to 12,045 s each on 16 vCPUs (Intel Xeon).", "r²SCAN+rVV10 single point of a slab in our DFT code, 3 runs (40 to 166 atoms): 200 to 5,005 s each on 16 vCPUs (Intel Xeon).", "r²SCAN+rVV10 relaxation of a slab in our DFT code, 2 runs (126 atoms): 111 to 374 s each on 16 vCPUs (Intel Xeon).", "r²SCAN+rVV10 single point of a slab in our DFT code, 2 runs (126 atoms): 138 to 186 s each on 16 vCPUs (Intel Xeon)."]}